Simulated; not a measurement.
{"formula": "Ni3Bi2", "space_group": "Ibam", "property": "plasma frequency and Fermi velocity", "method": {"name": "r²SCAN", "program": "The DFT code and BoltzTraP2 26.3.1", "known_error": "In our tests on 28 metals, its plasma frequencies missed the measured ones by 13% in the median and were mostly too high, most of all in the magnets Fe and FeSn, at 1.7 and 2.6 times the measured."}, "notes": ["BoltzTraP2 interpolated the bands from 1268 irreducible k-points. The sums over the Fermi surface are at 300 K, without spin–orbit coupling. The plasma frequency is Drude's, unscreened. All electrons are taken to have one mean free path λ, which isn't calculated. Correlations that make electrons heavier are left out."], "caution": "The crystal's structure or ground state is in some doubt; see the notes after the results.", "values": {"plasma_frequency_eV": 3.05, "rms_fermi_velocity_1e5_m_per_s": 2.82, "resistivity_times_mean_free_path_1e-16_ohm_m2": 16.4, "lowest_plasma_frequency_eV": 2.07, "highest_plasma_frequency_eV": 4.09, "resistivity_times_mean_free_path_along_best_axis_1e-16_ohm_m2": 9.37, "resistivity_times_mean_free_path_along_worst_axis_1e-16_ohm_m2": 37.0}, "structure": {"cell": {"a": 5.933, "b": 14.883, "c": 4.448}, "sites": [["Ni", "4a", 0, 0, 0.25], ["Ni", "8j", 0.1495, 0.4486, 0], ["Bi", "8j", 0.2472, 0.139, 0]], "relaxed_in": "r²SCAN", "starting_structure": "a guess, made by putting other elements into a known structure and scaling its cell"}, "ground_state": {"method": "r²SCAN", "program": "dft", "energy_above_hull_meV_per_atom": 110, "magnetic_order": "none"}, "notes_on_the_results": {"notes": ["The plasma frequency is 4.09 eV along c, 2.61 along a and 2.07 along b, with a root mean square of 3.05. On their own k-mesh, these sums have 0.88 states per eV and atom at the Fermi level.", "The resistivity times λ is 9.37 × 10⁻¹⁶ Ω m² along c, 20.3 along a and 37.0 along b, with a harmonic mean of 16.4.", "The remaining notes are on the crystal's structure and ground state.", "The crystal's relaxation moved far from the starting structure."]}, "run_times": {"this_property": ["r²SCAN single point with band energies, 8 runs (10 atoms, 240 k-points): from 8 s (bands at 77 k-points) to 21 s (bands at 320 k-points) on 16 vCPUs (AMD EPYC), summing to 2.1 min.", "BoltzTraP2, band interpolation and Boltzmann transport, 4 runs (10 atoms, 11 bands): from 4 s (77 irreducible k-points) to 10 s (1,268 irreducible k-points) on 4 vCPUs (AMD EPYC), summing to 23 s.", "Together these used 36 vCPU-minutes."]}}